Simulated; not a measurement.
{"series": "Thermal ALD from Ni(Me-amd)2 and Al(C2H5)3", "what_changes": "the film or its face", "about": "These values are gathered from the members' own records, and the series may have further members that aren't given here. A pair of members is compared in the methods that have both. The methods disagree on it if two put it in opposite orders, each by more than any stated margin, and it's otherwise too close to tell if one is within that margin. Signs are counted likewise. A percentage is null where the mean size is within the margin. Agreement between methods doesn't show that they're right.", "quantities": [{"quantity": "the lowest temperature at which the precursor by itself goes on depositing its metal, or a carbide, nitride, oxide or phosphide of it, in K", "methods_and_checks": ["Our own mean-field simulations of thermal ALD on one face of the film, every 25 °C from 50 to 650 °C, with rate constants from plane-wave DFT: rev-vdW-DF2's structures and vibrations, and each functional's single points. Doses are 10 Pa of the precursor for 2 s and 100 Pa of each co-reactant for 10 s. optB88-vdW is close kin to rev-vdW-DF2, and RPBE has no dispersion, which can give a molecule a false barrier to landing. The model has only the film's own surface and buries free carbon only where a quantity says so, so it can miss the decomposition that ends a real window. It assumes that by-products never return, so that an uphill cycle can run, that a dose of Si or B limits itself, and that just one layer of a compound film can react in a cycle, and mixes freely. It also assumes that H and a co-reactant's own species don't crowd the precursor's, though in DFT's layers they do. Many windows rest on that, so a note gives rev-vdW-DF2's value with shared crowding where it differs. Each cycle has its own list of steps, whose choice can change a carbon-bearing precursor's growth hundreds of times, and decide whether there is any. A full layer can jam, since a step's products need their whole size in it, which can give a false lack of growth. Growth can be very sensitive to those sizes: making one residue 7% smaller cut one cycle's a hundredfold, and giving fragments that differ only in H their own sizes, in place of one, moved some onsets by over 200 K, in several functionals alike. Growth counts as the film's where it's near its composition, the precursor doesn't go on depositing with its residues, and no one foreign solid stays favoured, with over one atom a nm² of its foreign elements on the face, through all the doses (in unlimited growth, the precursor's) of the last cycle, or of most of the last ones where they swing. One usually is after some dose, so a real film may be impure. Growth doesn't count as self-limited where a longer dose of the precursor, or of a co-reactant with Al or Zn, was found to raise the deposit steeply, to several layers. All four functionals put every checked deposition from a halide, a carbonyl or RuO4 too far uphill, by about half of its enthalpy's mean size, so a lack of growth, or etching, may be false even where they agree. This model missed our pass mark against published processes (70% of each outcome right, and temperatures within 50 K, better than guessing their median and 75% in order). So did an earlier version, whose cases guided its changes. It ran at its own doses, on flat faces, and is fitted to no case, but wasn't built blind to any. Growth counted, self-limited or not, at any temperature that the paper tried, unless one foreign solid stayed favoured. The figures are rev-vdW-DF2's. Its new cases are too few for a pass. Of 6 processes that grew the metal, it grew it in 3, but all of those are just old cases with one more dose. In 6 that grew an oxide or a nitride, it grew no metal, but nothing else either. For 7 precursors, its temperatures of decomposition were a mean 219 K from the published ones (42% of the absolute temperature; +162 K with its sign), or 120 K (23%; +40 K) if their carbon can become graphite, against 85 K for guessing their median. Many of the published ones are only upper bounds, and one is disputed. On the old cases, which are no test of the changes, it grew the metal in 19 of the 24 that did (RPBE in 4, and rev-vdW-DF2 in 2 if every adsorbate crowds every other), and wrongly in 3 of the 11 that didn't. It was off by 78 K (16%; +58 K) in 18 lowest reported temperatures of growth, against 47 K for guessing, and by 267 K (50%; +255 K) in 8 of decomposition, or 126 K (24%; +37 K) with graphite, against 86 K. Temperatures outside 50 to 650 °C count as those ends, and without graphite 9 of the 15 precursors didn't decompose below 650 °C. Most of the processes that grew the metal burn the ligands of Ru, Rh or Ir, and none confirms the model's growth from a chloride, or of a silicide or an aluminide. The model also missed our pass mark on published processes for Co, Cu, Ni, Pt, W and four nitrides, with no silicide or aluminide among them. They were listed beforehand, but the model was then changed after runs on closely related cycles, and a few weren't calculated. In rev-vdW-DF2 it grew the metal in 13 of 15 that did (7 if every adsorbate crowds every other, and 4 in RPBE), though two of those were only a Cu precursor's own decomposition. The count stayed at 13 until more of nitrogen's steps were added, which made it 14, but that came after these results had been seen, so the gain is no test. It grew the metal in just 2 of 12 more that had been set aside as poorer tests. It grew a conducting nitride in 2 of 10 that did, and only from 450 °C. Of 28 that gave an oxide, another nitride or nothing, it wrongly grew the conductor in 11 (4 with that crowding), and nothing in 14. With O₂ or O₃ as the only co-reactant, all 12 processes of Co, Cu, Ni and W really gave oxides, but it gave the metal in 7. It was off by a mean 122 K (23% of the absolute temperature; +89 K with its sign) in 11 lowest reported temperatures of growth, most of all on the nitrides, against 79 K for guessing their median. In 11 temperatures of decomposition, many only bounds and none on Cu or Ni, it was off by 264 K (51%; +264 K), or 135 K (26%; +84 K) with graphite, against 66 K. Those figures count as 650 °C the 2 that didn't grow below that, and the 7 that didn't decompose (1 with graphite)."], "members": [{"member": "NiAl(100)", "note": "Perhaps lower in rev-vdW-DF2. With shared crowding, 448 K. Any metal from the precursor by itself grows at this compound face's rates, though it would soon cover the face, so such growth may be false. As the precursor lands, a ligand already lets go of much of its hold on the metal, so its binding includes that, and its first barriers aren't those of the whole molecule. Whether a search finds such a form is partly chance, and can make similar precursors' binding differ by over 2 eV. The precursor's carbon has no sink in the model's main runs, so any that stays shuts the face, and limits the growth by assumption. A lack of deposition by the precursor alone, or a window's upper end, is therefore no sign that it's stable. In the other limit, if its carbon can also become graphite with no barrier, which may be too easy, the precursor alone first goes on depositing at 50 °C in rev-vdW-DF2. Only bare C atoms and chains become graphite, so any other fragments can jam the face, and delay that by over 100 K.", "r²SCAN+rVV10": 373.0, "optB88-vdW": 348.0, "RPBE": 348.0}, {"member": "NiAl(110)", "note": "With shared crowding, 398 K. Any metal from the precursor by itself grows at this compound face's rates, though it would soon cover the face, so such growth may be false. As the precursor lands, a ligand already lets go of much of its hold on the metal, so its binding includes that, and its first barriers aren't those of the whole molecule. Whether a search finds such a form is partly chance, and can make similar precursors' binding differ by over 2 eV. The precursor's carbon has no sink in the model's main runs, so any that stays shuts the face, and limits the growth by assumption. A lack of deposition by the precursor alone, or a window's upper end, is therefore no sign that it's stable. In the other limit, if its carbon can also become graphite with no barrier, which may be too easy, the precursor alone first goes on depositing at 75 °C in rev-vdW-DF2. Only bare C atoms and chains become graphite, so any other fragments can jam the face, and delay that by over 100 K.", "rev-vdW-DF2": 348.0, "r²SCAN+rVV10": 598.0, "optB88-vdW": 398.0, "RPBE": 473.0}, {"member": "Ni₂Al₃(10-11)", "note": "No temperature can be given in r²SCAN+rVV10 and optB88-vdW. With shared crowding, none. Any metal from the precursor by itself grows at this compound face's rates, though it would soon cover the face, so such growth may be false. As the precursor lands, a ligand already lets go of much of its hold on the metal, so its binding includes that, and its first barriers aren't those of the whole molecule. Whether a search finds such a form is partly chance, and can make similar precursors' binding differ by over 2 eV. The precursor's carbon has no sink in the model's main runs, so any that stays shuts the face, and limits the growth by assumption. A lack of deposition by the precursor alone, or a window's upper end, is therefore no sign that it's stable. In the other limit, if its carbon can also become graphite with no barrier, which may be too easy, the precursor alone first goes on depositing at 100 °C in rev-vdW-DF2. Only bare C atoms and chains become graphite, so any other fragments can jam the face, and delay that by over 100 K. Near or below the simulated amounts of C*, DFT's layers rebuild the face or react, so their saturation is unsure, and a real face may go on reacting.", "rev-vdW-DF2": 373.0, "RPBE": 373.0}]}, {"quantity": "the lowest temperature at which one dose of the precursor by itself leaves a C atom a nm² in broken ligands, in K", "methods_and_checks": ["Our own mean-field simulations of thermal ALD on one face of the film, every 25 °C from 50 to 650 °C, with rate constants from plane-wave DFT: rev-vdW-DF2's structures and vibrations, and each functional's single points. Doses are 10 Pa of the precursor for 2 s and 100 Pa of each co-reactant for 10 s. optB88-vdW is close kin to rev-vdW-DF2, and RPBE has no dispersion, which can give a molecule a false barrier to landing. The model has only the film's own surface and buries free carbon only where a quantity says so, so it can miss the decomposition that ends a real window. It assumes that by-products never return, so that an uphill cycle can run, that a dose of Si or B limits itself, and that just one layer of a compound film can react in a cycle, and mixes freely. It also assumes that H and a co-reactant's own species don't crowd the precursor's, though in DFT's layers they do. Many windows rest on that, so a note gives rev-vdW-DF2's value with shared crowding where it differs. Each cycle has its own list of steps, whose choice can change a carbon-bearing precursor's growth hundreds of times, and decide whether there is any. A full layer can jam, since a step's products need their whole size in it, which can give a false lack of growth. Growth can be very sensitive to those sizes: making one residue 7% smaller cut one cycle's a hundredfold, and giving fragments that differ only in H their own sizes, in place of one, moved some onsets by over 200 K, in several functionals alike. Growth counts as the film's where it's near its composition, the precursor doesn't go on depositing with its residues, and no one foreign solid stays favoured, with over one atom a nm² of its foreign elements on the face, through all the doses (in unlimited growth, the precursor's) of the last cycle, or of most of the last ones where they swing. One usually is after some dose, so a real film may be impure. Growth doesn't count as self-limited where a longer dose of the precursor, or of a co-reactant with Al or Zn, was found to raise the deposit steeply, to several layers. All four functionals put every checked deposition from a halide, a carbonyl or RuO4 too far uphill, by about half of its enthalpy's mean size, so a lack of growth, or etching, may be false even where they agree. This model missed our pass mark against published processes (70% of each outcome right, and temperatures within 50 K, better than guessing their median and 75% in order). So did an earlier version, whose cases guided its changes. It ran at its own doses, on flat faces, and is fitted to no case, but wasn't built blind to any. Growth counted, self-limited or not, at any temperature that the paper tried, unless one foreign solid stayed favoured. The figures are rev-vdW-DF2's. Its new cases are too few for a pass. Of 6 processes that grew the metal, it grew it in 3, but all of those are just old cases with one more dose. In 6 that grew an oxide or a nitride, it grew no metal, but nothing else either. For 7 precursors, its temperatures of decomposition were a mean 219 K from the published ones (42% of the absolute temperature; +162 K with its sign), or 120 K (23%; +40 K) if their carbon can become graphite, against 85 K for guessing their median. Many of the published ones are only upper bounds, and one is disputed. On the old cases, which are no test of the changes, it grew the metal in 19 of the 24 that did (RPBE in 4, and rev-vdW-DF2 in 2 if every adsorbate crowds every other), and wrongly in 3 of the 11 that didn't. It was off by 78 K (16%; +58 K) in 18 lowest reported temperatures of growth, against 47 K for guessing, and by 267 K (50%; +255 K) in 8 of decomposition, or 126 K (24%; +37 K) with graphite, against 86 K. Temperatures outside 50 to 650 °C count as those ends, and without graphite 9 of the 15 precursors didn't decompose below 650 °C. Most of the processes that grew the metal burn the ligands of Ru, Rh or Ir, and none confirms the model's growth from a chloride, or of a silicide or an aluminide. The model also missed our pass mark on published processes for Co, Cu, Ni, Pt, W and four nitrides, with no silicide or aluminide among them. They were listed beforehand, but the model was then changed after runs on closely related cycles, and a few weren't calculated. In rev-vdW-DF2 it grew the metal in 13 of 15 that did (7 if every adsorbate crowds every other, and 4 in RPBE), though two of those were only a Cu precursor's own decomposition. The count stayed at 13 until more of nitrogen's steps were added, which made it 14, but that came after these results had been seen, so the gain is no test. It grew the metal in just 2 of 12 more that had been set aside as poorer tests. It grew a conducting nitride in 2 of 10 that did, and only from 450 °C. Of 28 that gave an oxide, another nitride or nothing, it wrongly grew the conductor in 11 (4 with that crowding), and nothing in 14. With O₂ or O₃ as the only co-reactant, all 12 processes of Co, Cu, Ni and W really gave oxides, but it gave the metal in 7. It was off by a mean 122 K (23% of the absolute temperature; +89 K with its sign) in 11 lowest reported temperatures of growth, most of all on the nitrides, against 79 K for guessing their median. In 11 temperatures of decomposition, many only bounds and none on Cu or Ni, it was off by 264 K (51%; +264 K), or 135 K (26%; +84 K) with graphite, against 66 K. Those figures count as 650 °C the 2 that didn't grow below that, and the 7 that didn't decompose (1 with graphite)."], "members": [{"member": "NiAl(100)", "note": "Perhaps lower in rev-vdW-DF2, r²SCAN+rVV10, optB88-vdW and RPBE. Any metal from the precursor by itself grows at this compound face's rates, though it would soon cover the face, so such growth may be false. As the precursor lands, a ligand already lets go of much of its hold on the metal, so its binding includes that, and its first barriers aren't those of the whole molecule. Whether a search finds such a form is partly chance, and can make similar precursors' binding differ by over 2 eV. The precursor's carbon has no sink in the model's main runs, so any that stays shuts the face, and limits the growth by assumption. A lack of deposition by the precursor alone, or a window's upper end, is therefore no sign that it's stable. In the other limit, if its carbon can also become graphite with no barrier, which may be too easy, the precursor alone first goes on depositing at 50 °C in rev-vdW-DF2. Only bare C atoms and chains become graphite, so any other fragments can jam the face, and delay that by over 100 K."}, {"member": "NiAl(110)", "note": "None up to 923 K in RPBE. Perhaps lower in r²SCAN+rVV10. With shared crowding, 398 K. Any metal from the precursor by itself grows at this compound face's rates, though it would soon cover the face, so such growth may be false. As the precursor lands, a ligand already lets go of much of its hold on the metal, so its binding includes that, and its first barriers aren't those of the whole molecule. Whether a search finds such a form is partly chance, and can make similar precursors' binding differ by over 2 eV. The precursor's carbon has no sink in the model's main runs, so any that stays shuts the face, and limits the growth by assumption. A lack of deposition by the precursor alone, or a window's upper end, is therefore no sign that it's stable. In the other limit, if its carbon can also become graphite with no barrier, which may be too easy, the precursor alone first goes on depositing at 75 °C in rev-vdW-DF2. Only bare C atoms and chains become graphite, so any other fragments can jam the face, and delay that by over 100 K.", "rev-vdW-DF2": 348.0, "optB88-vdW": 398.0}, {"member": "Ni₂Al₃(10-11)", "note": "Perhaps lower in rev-vdW-DF2, r²SCAN+rVV10, optB88-vdW and RPBE. Any metal from the precursor by itself grows at this compound face's rates, though it would soon cover the face, so such growth may be false. As the precursor lands, a ligand already lets go of much of its hold on the metal, so its binding includes that, and its first barriers aren't those of the whole molecule. Whether a search finds such a form is partly chance, and can make similar precursors' binding differ by over 2 eV. The precursor's carbon has no sink in the model's main runs, so any that stays shuts the face, and limits the growth by assumption. A lack of deposition by the precursor alone, or a window's upper end, is therefore no sign that it's stable. In the other limit, if its carbon can also become graphite with no barrier, which may be too easy, the precursor alone first goes on depositing at 100 °C in rev-vdW-DF2. Only bare C atoms and chains become graphite, so any other fragments can jam the face, and delay that by over 100 K. Near or below the simulated amounts of C*, DFT's layers rebuild the face or react, so their saturation is unsure, and a real face may go on reacting."}]}, {"quantity": "the lowest temperature at which the precursor by itself goes on depositing if its carbon can also become graphite with no barrier, in K", "methods_and_checks": ["Our own mean-field simulations of thermal ALD on one face of the film, every 25 °C from 50 to 650 °C, with rate constants from plane-wave DFT: rev-vdW-DF2's structures and vibrations, and each functional's single points. Doses are 10 Pa of the precursor for 2 s and 100 Pa of each co-reactant for 10 s. optB88-vdW is close kin to rev-vdW-DF2, and RPBE has no dispersion, which can give a molecule a false barrier to landing. The model has only the film's own surface and buries free carbon only where a quantity says so, so it can miss the decomposition that ends a real window. It assumes that by-products never return, so that an uphill cycle can run, that a dose of Si or B limits itself, and that just one layer of a compound film can react in a cycle, and mixes freely. It also assumes that H and a co-reactant's own species don't crowd the precursor's, though in DFT's layers they do. Many windows rest on that, so a note gives rev-vdW-DF2's value with shared crowding where it differs. Each cycle has its own list of steps, whose choice can change a carbon-bearing precursor's growth hundreds of times, and decide whether there is any. A full layer can jam, since a step's products need their whole size in it, which can give a false lack of growth. Growth can be very sensitive to those sizes: making one residue 7% smaller cut one cycle's a hundredfold, and giving fragments that differ only in H their own sizes, in place of one, moved some onsets by over 200 K, in several functionals alike. Growth counts as the film's where it's near its composition, the precursor doesn't go on depositing with its residues, and no one foreign solid stays favoured, with over one atom a nm² of its foreign elements on the face, through all the doses (in unlimited growth, the precursor's) of the last cycle, or of most of the last ones where they swing. One usually is after some dose, so a real film may be impure. Growth doesn't count as self-limited where a longer dose of the precursor, or of a co-reactant with Al or Zn, was found to raise the deposit steeply, to several layers. All four functionals put every checked deposition from a halide, a carbonyl or RuO4 too far uphill, by about half of its enthalpy's mean size, so a lack of growth, or etching, may be false even where they agree. This model missed our pass mark against published processes (70% of each outcome right, and temperatures within 50 K, better than guessing their median and 75% in order). So did an earlier version, whose cases guided its changes. It ran at its own doses, on flat faces, and is fitted to no case, but wasn't built blind to any. Growth counted, self-limited or not, at any temperature that the paper tried, unless one foreign solid stayed favoured. The figures are rev-vdW-DF2's. Its new cases are too few for a pass. Of 6 processes that grew the metal, it grew it in 3, but all of those are just old cases with one more dose. In 6 that grew an oxide or a nitride, it grew no metal, but nothing else either. For 7 precursors, its temperatures of decomposition were a mean 219 K from the published ones (42% of the absolute temperature; +162 K with its sign), or 120 K (23%; +40 K) if their carbon can become graphite, against 85 K for guessing their median. Many of the published ones are only upper bounds, and one is disputed. On the old cases, which are no test of the changes, it grew the metal in 19 of the 24 that did (RPBE in 4, and rev-vdW-DF2 in 2 if every adsorbate crowds every other), and wrongly in 3 of the 11 that didn't. It was off by 78 K (16%; +58 K) in 18 lowest reported temperatures of growth, against 47 K for guessing, and by 267 K (50%; +255 K) in 8 of decomposition, or 126 K (24%; +37 K) with graphite, against 86 K. Temperatures outside 50 to 650 °C count as those ends, and without graphite 9 of the 15 precursors didn't decompose below 650 °C. Most of the processes that grew the metal burn the ligands of Ru, Rh or Ir, and none confirms the model's growth from a chloride, or of a silicide or an aluminide. The model also missed our pass mark on published processes for Co, Cu, Ni, Pt, W and four nitrides, with no silicide or aluminide among them. They were listed beforehand, but the model was then changed after runs on closely related cycles, and a few weren't calculated. In rev-vdW-DF2 it grew the metal in 13 of 15 that did (7 if every adsorbate crowds every other, and 4 in RPBE), though two of those were only a Cu precursor's own decomposition. The count stayed at 13 until more of nitrogen's steps were added, which made it 14, but that came after these results had been seen, so the gain is no test. It grew the metal in just 2 of 12 more that had been set aside as poorer tests. It grew a conducting nitride in 2 of 10 that did, and only from 450 °C. Of 28 that gave an oxide, another nitride or nothing, it wrongly grew the conductor in 11 (4 with that crowding), and nothing in 14. With O₂ or O₃ as the only co-reactant, all 12 processes of Co, Cu, Ni and W really gave oxides, but it gave the metal in 7. It was off by a mean 122 K (23% of the absolute temperature; +89 K with its sign) in 11 lowest reported temperatures of growth, most of all on the nitrides, against 79 K for guessing their median. In 11 temperatures of decomposition, many only bounds and none on Cu or Ni, it was off by 264 K (51%; +264 K), or 135 K (26%; +84 K) with graphite, against 66 K. Those figures count as 650 °C the 2 that didn't grow below that, and the 7 that didn't decompose (1 with graphite)."], "members": [{"member": "NiAl(100)", "note": "Perhaps lower in rev-vdW-DF2. With shared crowding, 448 K. Any metal from the precursor by itself grows at this compound face's rates, though it would soon cover the face, so such growth may be false. As the precursor lands, a ligand already lets go of much of its hold on the metal, so its binding includes that, and its first barriers aren't those of the whole molecule. Whether a search finds such a form is partly chance, and can make similar precursors' binding differ by over 2 eV. The precursor's carbon has no sink in the model's main runs, so any that stays shuts the face, and limits the growth by assumption. A lack of deposition by the precursor alone, or a window's upper end, is therefore no sign that it's stable. In the other limit, if its carbon can also become graphite with no barrier, which may be too easy, the precursor alone first goes on depositing at 50 °C in rev-vdW-DF2. Only bare C atoms and chains become graphite, so any other fragments can jam the face, and delay that by over 100 K.", "r²SCAN+rVV10": 373.0, "optB88-vdW": 348.0, "RPBE": 348.0}, {"member": "NiAl(110)", "note": "With shared crowding, 398 K. Any metal from the precursor by itself grows at this compound face's rates, though it would soon cover the face, so such growth may be false. As the precursor lands, a ligand already lets go of much of its hold on the metal, so its binding includes that, and its first barriers aren't those of the whole molecule. Whether a search finds such a form is partly chance, and can make similar precursors' binding differ by over 2 eV. The precursor's carbon has no sink in the model's main runs, so any that stays shuts the face, and limits the growth by assumption. A lack of deposition by the precursor alone, or a window's upper end, is therefore no sign that it's stable. In the other limit, if its carbon can also become graphite with no barrier, which may be too easy, the precursor alone first goes on depositing at 75 °C in rev-vdW-DF2. Only bare C atoms and chains become graphite, so any other fragments can jam the face, and delay that by over 100 K.", "rev-vdW-DF2": 348.0, "r²SCAN+rVV10": 598.0, "optB88-vdW": 398.0, "RPBE": 473.0}, {"member": "Ni₂Al₃(10-11)", "note": "No temperature can be given in r²SCAN+rVV10 and optB88-vdW. With shared crowding, none. Any metal from the precursor by itself grows at this compound face's rates, though it would soon cover the face, so such growth may be false. As the precursor lands, a ligand already lets go of much of its hold on the metal, so its binding includes that, and its first barriers aren't those of the whole molecule. Whether a search finds such a form is partly chance, and can make similar precursors' binding differ by over 2 eV. The precursor's carbon has no sink in the model's main runs, so any that stays shuts the face, and limits the growth by assumption. A lack of deposition by the precursor alone, or a window's upper end, is therefore no sign that it's stable. In the other limit, if its carbon can also become graphite with no barrier, which may be too easy, the precursor alone first goes on depositing at 100 °C in rev-vdW-DF2. Only bare C atoms and chains become graphite, so any other fragments can jam the face, and delay that by over 100 K. Near or below the simulated amounts of C*, DFT's layers rebuild the face or react, so their saturation is unsure, and a real face may go on reacting.", "rev-vdW-DF2": 373.0, "RPBE": 373.0}]}, {"quantity": "the width of the film's window of self-limited growth up to 400 °C, in K (25 for each temperature in it)", "methods_and_checks": ["Our own mean-field simulations of thermal ALD on one face of the film, every 25 °C from 50 to 650 °C, with rate constants from plane-wave DFT: rev-vdW-DF2's structures and vibrations, and each functional's single points. Doses are 10 Pa of the precursor for 2 s and 100 Pa of each co-reactant for 10 s. optB88-vdW is close kin to rev-vdW-DF2, and RPBE has no dispersion, which can give a molecule a false barrier to landing. The model has only the film's own surface and buries free carbon only where a quantity says so, so it can miss the decomposition that ends a real window. It assumes that by-products never return, so that an uphill cycle can run, that a dose of Si or B limits itself, and that just one layer of a compound film can react in a cycle, and mixes freely. It also assumes that H and a co-reactant's own species don't crowd the precursor's, though in DFT's layers they do. Many windows rest on that, so a note gives rev-vdW-DF2's value with shared crowding where it differs. Each cycle has its own list of steps, whose choice can change a carbon-bearing precursor's growth hundreds of times, and decide whether there is any. A full layer can jam, since a step's products need their whole size in it, which can give a false lack of growth. Growth can be very sensitive to those sizes: making one residue 7% smaller cut one cycle's a hundredfold, and giving fragments that differ only in H their own sizes, in place of one, moved some onsets by over 200 K, in several functionals alike. Growth counts as the film's where it's near its composition, the precursor doesn't go on depositing with its residues, and no one foreign solid stays favoured, with over one atom a nm² of its foreign elements on the face, through all the doses (in unlimited growth, the precursor's) of the last cycle, or of most of the last ones where they swing. One usually is after some dose, so a real film may be impure. Growth doesn't count as self-limited where a longer dose of the precursor, or of a co-reactant with Al or Zn, was found to raise the deposit steeply, to several layers. All four functionals put every checked deposition from a halide, a carbonyl or RuO4 too far uphill, by about half of its enthalpy's mean size, so a lack of growth, or etching, may be false even where they agree. This model missed our pass mark against published processes (70% of each outcome right, and temperatures within 50 K, better than guessing their median and 75% in order). So did an earlier version, whose cases guided its changes. It ran at its own doses, on flat faces, and is fitted to no case, but wasn't built blind to any. Growth counted, self-limited or not, at any temperature that the paper tried, unless one foreign solid stayed favoured. The figures are rev-vdW-DF2's. Its new cases are too few for a pass. Of 6 processes that grew the metal, it grew it in 3, but all of those are just old cases with one more dose. In 6 that grew an oxide or a nitride, it grew no metal, but nothing else either. For 7 precursors, its temperatures of decomposition were a mean 219 K from the published ones (42% of the absolute temperature; +162 K with its sign), or 120 K (23%; +40 K) if their carbon can become graphite, against 85 K for guessing their median. Many of the published ones are only upper bounds, and one is disputed. On the old cases, which are no test of the changes, it grew the metal in 19 of the 24 that did (RPBE in 4, and rev-vdW-DF2 in 2 if every adsorbate crowds every other), and wrongly in 3 of the 11 that didn't. It was off by 78 K (16%; +58 K) in 18 lowest reported temperatures of growth, against 47 K for guessing, and by 267 K (50%; +255 K) in 8 of decomposition, or 126 K (24%; +37 K) with graphite, against 86 K. Temperatures outside 50 to 650 °C count as those ends, and without graphite 9 of the 15 precursors didn't decompose below 650 °C. Most of the processes that grew the metal burn the ligands of Ru, Rh or Ir, and none confirms the model's growth from a chloride, or of a silicide or an aluminide. The model also missed our pass mark on published processes for Co, Cu, Ni, Pt, W and four nitrides, with no silicide or aluminide among them. They were listed beforehand, but the model was then changed after runs on closely related cycles, and a few weren't calculated. In rev-vdW-DF2 it grew the metal in 13 of 15 that did (7 if every adsorbate crowds every other, and 4 in RPBE), though two of those were only a Cu precursor's own decomposition. The count stayed at 13 until more of nitrogen's steps were added, which made it 14, but that came after these results had been seen, so the gain is no test. It grew the metal in just 2 of 12 more that had been set aside as poorer tests. It grew a conducting nitride in 2 of 10 that did, and only from 450 °C. Of 28 that gave an oxide, another nitride or nothing, it wrongly grew the conductor in 11 (4 with that crowding), and nothing in 14. With O₂ or O₃ as the only co-reactant, all 12 processes of Co, Cu, Ni and W really gave oxides, but it gave the metal in 7. It was off by a mean 122 K (23% of the absolute temperature; +89 K with its sign) in 11 lowest reported temperatures of growth, most of all on the nitrides, against 79 K for guessing their median. In 11 temperatures of decomposition, many only bounds and none on Cu or Ni, it was off by 264 K (51%; +264 K), or 135 K (26%; +84 K) with graphite, against 66 K. Those figures count as 650 °C the 2 that didn't grow below that, and the 7 that didn't decompose (1 with graphite)."], "members": [{"member": "NiAl(100)", "note": "Any metal from the precursor by itself grows at this compound face's rates, though it would soon cover the face, so such growth may be false. As the precursor lands, a ligand already lets go of much of its hold on the metal, so its binding includes that, and its first barriers aren't those of the whole molecule. Whether a search finds such a form is partly chance, and can make similar precursors' binding differ by over 2 eV. The precursor's carbon has no sink in the model's main runs, so any that stays shuts the face, and limits the growth by assumption. A lack of deposition by the precursor alone, or a window's upper end, is therefore no sign that it's stable. In the other limit, if its carbon can also become graphite with no barrier, which may be too easy, the precursor alone first goes on depositing at 50 °C in rev-vdW-DF2. Only bare C atoms and chains become graphite, so any other fragments can jam the face, and delay that by over 100 K. At 250 °C in rev-vdW-DF2 the cycles don't settle, but swing, and their mean is given. Such swings need the model's uniform layer, and may not be real. In rev-vdW-DF2 at 250 °C a dose converts or removes nearly all of the main solid in the one layer within reach, so with a deeper reach it might go on.", "rev-vdW-DF2": 0.0, "r²SCAN+rVV10": 0.0, "optB88-vdW": 0.0, "RPBE": 0.0}, {"member": "NiAl(110)", "note": "Any metal from the precursor by itself grows at this compound face's rates, though it would soon cover the face, so such growth may be false. As the precursor lands, a ligand already lets go of much of its hold on the metal, so its binding includes that, and its first barriers aren't those of the whole molecule. Whether a search finds such a form is partly chance, and can make similar precursors' binding differ by over 2 eV. The precursor's carbon has no sink in the model's main runs, so any that stays shuts the face, and limits the growth by assumption. A lack of deposition by the precursor alone, or a window's upper end, is therefore no sign that it's stable. In the other limit, if its carbon can also become graphite with no barrier, which may be too easy, the precursor alone first goes on depositing at 75 °C in rev-vdW-DF2. Only bare C atoms and chains become graphite, so any other fragments can jam the face, and delay that by over 100 K. At 200 to 225 °C in r²SCAN+rVV10 the cycles don't settle, but swing, and their mean is given. Such swings need the model's uniform layer, and may not be real.", "rev-vdW-DF2": 0.0, "r²SCAN+rVV10": 0.0, "optB88-vdW": 0.0, "RPBE": 0.0}, {"member": "Ni₂Al₃(10-11)", "note": "Any metal from the precursor by itself grows at this compound face's rates, though it would soon cover the face, so such growth may be false. As the precursor lands, a ligand already lets go of much of its hold on the metal, so its binding includes that, and its first barriers aren't those of the whole molecule. Whether a search finds such a form is partly chance, and can make similar precursors' binding differ by over 2 eV. The precursor's carbon has no sink in the model's main runs, so any that stays shuts the face, and limits the growth by assumption. A lack of deposition by the precursor alone, or a window's upper end, is therefore no sign that it's stable. In the other limit, if its carbon can also become graphite with no barrier, which may be too easy, the precursor alone first goes on depositing at 100 °C in rev-vdW-DF2. Only bare C atoms and chains become graphite, so any other fragments can jam the face, and delay that by over 100 K. At 100 °C in RPBE, where no growth is given, Ni starts to deposit within 200 more cycles, though perhaps not as the pure film. A functional was run so long at one temperature at most, so growth may start late at others too. Near or below the simulated amounts of C*, DFT's layers rebuild the face or react, so their saturation is unsure, and a real face may go on reacting.", "rev-vdW-DF2": 0.0, "r²SCAN+rVV10": 0.0, "optB88-vdW": 0.0, "RPBE": 0.0}], "agreement": {"margin": 25.0, "all methods but RPBE": {"on_each_member's_sign": {"agree": 0, "disagree": 0, "too_close_to_tell": 3}, "on_each_pair's_order": {"agree": 0, "disagree": 0, "too_close_to_tell": 3}}, "all methods": {"on_each_member's_sign": {"agree": 0, "disagree": 0, "too_close_to_tell": 3}, "on_each_pair's_order": {"agree": 0, "disagree": 0, "too_close_to_tell": 3}}, "r²SCAN+rVV10 against rev-vdW-DF2": {"on_each_member's_sign": {"agree": 0, "disagree": 0, "too_close_to_tell": 3}, "on_each_pair's_order": {"agree": 0, "disagree": 0, "too_close_to_tell": 3}, "mean_difference": 0.0, "mean_absolute_difference_as_percent_of_the_mean_size": null, "mean_absolute_difference_in_changes_between_members_as_percent_of_their_mean_size": null}, "optB88-vdW against rev-vdW-DF2": {"on_each_member's_sign": {"agree": 0, "disagree": 0, "too_close_to_tell": 3}, "on_each_pair's_order": {"agree": 0, "disagree": 0, "too_close_to_tell": 3}, "mean_difference": 0.0, "mean_absolute_difference_as_percent_of_the_mean_size": null, "mean_absolute_difference_in_changes_between_members_as_percent_of_their_mean_size": null}, "RPBE against rev-vdW-DF2": {"on_each_member's_sign": {"agree": 0, "disagree": 0, "too_close_to_tell": 3}, "on_each_pair's_order": {"agree": 0, "disagree": 0, "too_close_to_tell": 3}, "mean_difference": 0.0, "mean_absolute_difference_as_percent_of_the_mean_size": null, "mean_absolute_difference_in_changes_between_members_as_percent_of_their_mean_size": null}}}]}